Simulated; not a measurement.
{"title": "Bi (adatom) + Si (top layer) → Bi (top layer) + Si (adatom), on Si(001)-2×1, strained by +3.0% in its plane", "sort": "incorporation of an adatom", "process": "epitaxy on Si from the vapour, or its doping, pretreatment or contamination", "equation": "Bi (adatom) + Si (top layer) → Bi (top layer) + Si (adatom)", "surface": "Si(001)-2×1, strained by +3.0% in its plane: rows of dimers, eight to a cell. It is clean.", "series": [{"series": "incorporation of an adatom, as the dopant changes (crystal: Si; face: (001)-2×1; cover: none; strain: strained by +3.0% in its plane)", "what_changes": "the dopant", "here": "Bi"}, {"series": "incorporation of an adatom, as the strain changes (dopant: Bi; crystal: Si; face: (001)-2×1; cover: none)", "what_changes": "the strain", "here": "strained by +3.0% in its plane"}], "method": {"slab": "The slab has 7 atomic layers, and was built, before its strain, at the bulk's r²SCAN+rVV10 lattice constants. Its lowest two layers are held, as is the underside's ending of H. The top's reconstruction and cover were chosen, and weren't tested against others. For this record DFT relaxed all but the 64 held atoms of the slab's 145 (BiSi₁₁₂H₃₂), in a periodic cell of 15.84 by 15.84 Å at 90° (2.51 nm²) that is 25 Å high.", "dft": "Plane-wave PAW DFT in our DFT code, with a cutoff of 510 eV (around which the plane waves fade out), the single k-point (0.25, 0.25), Gaussian smearing of 0.02 eV and a dipole correction. Structures were converged on r²SCAN+rVV10's own forces, to 0.03 eV/Å unless a doubt says otherwise, by our optimiser, in which a learned potential only chooses the next point. Each energy is then a single point with a search for lower electronic states, magnetic ones included. The values in HSE06-D3(BJ), rev-vdW-DF2 and RPBE are such single points on r²SCAN+rVV10's structures, and not those methods' own minima or saddles. RPBE has no dispersion term, so can put a state that dispersion binds, as it does a large adsorbed molecule, far too high.", "search": "Where a state's sites or forms were searched, that was done with the potential PET-MAD (PET-MAD-S 1.6, learned from r²SCAN without spin), with D3(BJ) added. DFT relaxed the lowest few, and its lowest is given, passing over any that were seen to have split or swapped atoms. A lower form may exist.", "warnings": "The optimiser's points go through the program's interface for dynamics, which can warn of a trajectory's energy whenever the search jumps to an unrelated structure. A real change of electronic state at a given structure shows against its single point, and is then listed as a doubt."}, "known_errors": ["This sort of energy hasn't been checked against measurements.", "On our structures, mostly of non-metals, VASP's single points repeated 133 of r²SCAN+rVV10's barriers to 0.008 eV on average (1% of their mean size), and 159 reaction energies to 0.012 eV (1%). A finer k-mesh moved such values by under 0.01 eV on average (under 1%), and by 0.17 eV at most.", "Energies are electronic ones, extrapolated to no smearing, with no zero-point, thermal or entropy terms and no spin–orbit coupling. They hold for this slab and coverage, and the slab's size wasn't varied for this case."], "doubts": ["Some of these results are doubtful; see the notes after them."], "values": [{"quantity": "incorporation energy", "definition": "The change in energy as an adatom of Bi and one Si atom of the top layer swap roles, which is negative where that is favoured. Each adatom is in the lowest place that was found near the site, other than those in which it enters the lattice, which can be lower. No path between the two was calculated.", "eV": {"r²SCAN+rVV10": -0.21, "HSE06-D3(BJ)": -0.18, "rev-vdW-DF2": -0.12, "RPBE": 0.03}, "agreement": "The slab's 3 methods with dispersion agree on the sign, and span 0.09 eV, or 43% of r²SCAN+rVV10's value."}], "notes": ["HSE06-D3(BJ)'s values are less sure, since the program warned of the state “Bi as an adatom” and the state “Bi in the top layer, and the Si atom that it displaced as an adatom nearby” (dispersion reference change).", "RPBE's values are less sure, since the program warned of the state “Bi as an adatom” (changed order)."], "states": {"about": "All of these are r²SCAN+rVV10's, unless a key names another method. An atom's number is its place in the cell, and a bonded neighbour is any atom within about 1.3 times the sum of the covalent radii, which at a saddle can be a mere contact. Bader's charges are left out where their basins were doubtful, and on a slab with covalent bonds between like atoms, where their signs can mislead. Löwdin's are on another scale, and are too positive by the electrons that their orbitals miss, as their mean shows. Atoms' moments are Hirshfeld's. A slab's gap and edges are those of the whole thin slab at its k-points, surface states and underside included, so they aren't the material's own. Those points omit Γ, so they can overstate even the slab's gap, and serve only to compare states. The dipole is the whole cell's, and is positive where its positive end is on top.", "each": [{"state": "Bi as an adatom", "formula": "BiSi₁₁₂H₃₂", "forms_relaxed_by_dft": 5, "bonded_neighbours_Å": {"Bi145": "Si7 2.66, Si8 2.68", "Si11": "Si12 2.30, Si27 2.35, Si23 2.35"}, "loewdin_charges_e": {"Bi145": 0.19, "Si11": 0.2, "mean of all atoms": 0.04}, "moments_muB": {"cell": 1.0, "Bi145": 0.83, "Si13": 0.43, "Si14": -0.33}, "gap_eV": {"r²SCAN+rVV10": 0.4, "HSE06-D3(BJ)": 0.64}, "band_edges_from_the_vacuum_eV": {"r²SCAN+rVV10": {"highest_filled": -4.93, "lowest_empty": -4.54}, "HSE06-D3(BJ)": {"highest_filled": -5.02, "lowest_empty": -4.38}}, "dipole_e_Å": 0.0, "positions_Å": "Si7 8.79 3.96 14.67; Si8 11.15 3.96 14.64; Si11 8.96 7.96 14.32; Si12 11.17 7.91 14.95; Si23 8.03 5.93 13.59; Si27 8.05 10.01 13.63; Bi145 9.98 3.96 17.06"}, {"state": "Bi in the top layer, and the Si atom that it displaced as an adatom nearby", "formula": "BiSi₁₁₂H₃₂", "forms_relaxed_by_dft": 8, "bonded_neighbours_Å": {"Si145": "Si6 2.37, Si10 2.38, Si22 2.42", "Bi11": "Si23 2.73, Si27 2.73, Si12 2.73"}, "loewdin_charges_e": {"Si145": -0.04, "Bi11": 0.22, "mean of all atoms": 0.04}, "moments_muB": {"cell": -1.0, "Si9": -0.54, "Si5": 0.52, "Si12": -0.5, "Si2": 0.26}, "gap_eV": {"r²SCAN+rVV10": 0.47, "HSE06-D3(BJ)": 0.72}, "band_edges_from_the_vacuum_eV": {"r²SCAN+rVV10": {"highest_filled": -5.01, "lowest_empty": -4.53}, "HSE06-D3(BJ)": {"highest_filled": -5.09, "lowest_empty": -4.37}}, "dipole_e_Å": -0.09, "positions_Å": "Si6 3.11 4.16 14.80; Si10 3.14 7.76 14.78; Bi11 8.56 7.90 15.34; Si12 11.18 7.92 14.60; Si22 3.93 5.95 13.36; Si23 8.00 5.92 13.55; Si27 8.02 9.91 13.58; Si145 4.36 5.95 15.73"}]}, "notes_on_the_results": {"doubts": ["In at least one state a bare dimer is flat, with opposed spins, where the clean face's are buckled. "]}, "run_times": ["relaxations with the learned potential PET-MAD and D3(BJ), 2 runs (145 atoms): 250 to 574 s each on 8 vCPUs (AMD EPYC).", "r²SCAN+rVV10 relaxation in our DFT code, with the learned potential PET-MAD choosing the steps, 13 runs (145 atoms): 611 to 3,381 s each on 16 vCPUs (AMD EPYC, Intel Xeon).", "r²SCAN+rVV10 single point in our DFT code, with a search for lower electronic states, 13 runs (145 atoms): 273 to 2,614 s each on 16 vCPUs (AMD EPYC, Intel Xeon).", "rev-vdW-DF2 single point in our DFT code, with a search for lower electronic states, 2 runs (145 atoms): 394 to 510 s each on 16 vCPUs (AMD EPYC 9755, Intel Xeon).", "RPBE single point in our DFT code, with a search for lower electronic states, 2 runs (145 atoms): 170 to 234 s each on 16 vCPUs (AMD EPYC, Intel Xeon).", "HSE06-D3(BJ) single point in our DFT code, with a search for lower electronic states, 2 runs (145 atoms): 976 to 1,883 s each on 16 vCPUs (AMD EPYC, Intel Xeon)."]}